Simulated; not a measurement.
{"material": "R-3m Sb(01-15) on P2₁/c La₂Si₂O₇(100)", "family": "metals on semiconductors and insulators", "design": {"substrate": "La2Si2O7", "film": "Sb", "fit": 1}, "method": "One abrupt interface between two stoichiometric slabs in vacuum, at 0 K, with the film strained to the substrate. Indices are on the axes of each space group's standard setting. Each crystal was relaxed beforehand in r²SCAN+rVV10 in VASP. The learned potential PET-MAD ranked its faces and endings, and with D3 chose the arrangement, and but for magnetic metals and some other magnets set the film's thinning and inner displacements and each slab's far face, which DFT holds as they are. r²SCAN+rVV10 in our DFT code (PAW, 480 eV, dipole correction) relaxed up to 6 Å on each side of the interface, and the same atoms of each slab alone, for up to three pairs of endings. The values are those of the pair with the highest work of separation less the cost of its two cuts, which is the potential's less what the bare slabs gain in DFT. Band edges are those of the unstrained bulk crystals in HSE06, plus any spin–orbit shift from r²SCAN in VASP, lined up by the atoms' potentials in each slab's middle, and followed to the interface along any field there.", "check_against_measurements": {"summary": "The barriers were compared with published measurements on 249 pairs, whatever face was measured and with a pair's two barriers related by its measured gap, and were 0.45 eV off for electrons and 0.53 for holes (root mean square), with the largest misses on wide gaps. Their differences between two substrates under one metal beat predicting none, though for electrons only narrowly without the gaps of over 5 eV, but those between two metals on one substrate didn't: they were 0.44 eV off against 0.38, though 70% of those measured at 0.2 eV or more had the right sign. The works were compared with those of 62 pairs, mostly from liquid drops on ceramics or glass and then raised by 28% (the median by which the solid metals' calculated surface energies exceed their liquids' measured surface tensions), and were 0.76 J/m² too high on average, most of all on nitrides, SiC and diamond, and their differences were worse than predicting none (1.04 against 0.54 J/m²). The dipole is unchecked. Where two metals' barriers were calculated to differ by 0.65 eV or more, the measured difference was typically a third of that, so a ranking of metals is the calculation's, and may not hold in real contacts. The 25 electron barriers that were calculated at 0.6 eV or less, with 1.5 eV or more for holes, were 0.5 eV too low on average. About a fifth of the library was added after this comparison: most of its magnets, ordered alloys and semimetals, every crystal of over 24 atoms, and those with Pr, Nd or a noble gas. Eleven electron barriers with those metals, seven of them Cr's, were then 0.77 eV off, or 0.43 without Cr on BN, which was 2.2 eV too low. Three more were stopped unfinished.", "properties": {"electron barrier": {"bar": "missed, with an error in a change of substrate of 0.63 eV, against a bar of 0.40 and 1.31 for predicting no change", "least_change_taken_as_resolved": "0.65 eV"}, "hole barrier": {"bar": "missed, with an error in a change of substrate of 0.80 eV, against a bar of 0.40 and 1.71 for predicting no change", "least_change_taken_as_resolved": "0.8 eV"}}, "failed": {"a barrier's change between two metals on one substrate": "an error of 0.44 eV, against a bar of 0.40 and 0.38 for predicting no change", "work of separation": "an error in a change of 1.04 J/m², against a bar of 0.45 and 0.54 for predicting no change"}}, "known_limit": "Against measurements of liquid metals on crystals with a gap, this method's works of separation did worse than predicting no change. They are those of ideal, clean faces, and can be many times the measured ones, above all on diamond, SiC and nitrides.", "warnings": ["Only those faces of La₂Si₂O₇ that have small cells were tried, so it may have one of lower energy.", "Nothing tests how far the two crystals would react in time, or whether this interface could be grown. Other faces, endings or oxygen contents can give very different values."], "caution": "Some of these results are doubtful; see the notes after them.", "substrate": {"formula": "La2Si2O7", "space_group": "P2_1/c", "lattice_lengths_A": [5.424, 8.746, 14.177], "face": "(100)", "cells_in_the_ending": 1, "outer_planes_before_relaxing": "La₂, O₂ at 0.5 Å, O₆ at 1.4 Å, La₂Si₂O₄ at 1.7 Å (the cut goes through a plane of La₄O₂, and leaves it partly filled, with La₂)", "on_the_relaxed_bare_face": "each element's outermost atom lies at a depth of 0.0 Å for La, 0.0 Å for O and 1.0 Å for Si", "hse06_gap_eV": 6.95, "r2scan_rvv10_gap_without_spin_orbit_coupling_eV": 5.57, "spin_orbit_coupling_included": true, "bare_ionisation_energy_eV": 6.01, "bare_electron_affinity_eV": -0.94}, "film": {"formula": "Sb", "space_group": "R-3m", "lattice_lengths_A": [4.33, 4.33, 11.337], "face": "(01-15)", "cells_in_the_ending": 1, "outer_planes_before_relaxing": "Sb, Sb at 0.7 Å, Sb at 1.9 Å, Sb at 2.6 Å", "note": "The lattice lengths are the unstrained crystal's, and the bare levels the strained film's.", "bare_work_function_eV": 4.2}, "fit": "4 cells of Sb(01-15) on 1 of La₂Si₂O₇(100), with [2-1-10] along [010], in 124.0 Å² and 224 atoms; the film is strained by +1.0% and −2.9% in the plane and +0.9% along its normal", "values": {"electron_barrier_eV": 4.62, "hole_barrier_eV": 2.33, "work_of_separation_J_per_m2": 0.33, "shortest_distance_across_A": 3.21, "interface_dipole_eV": 0.52}, "standard_errors": {"electron_barrier_eV": 0.08, "hole_barrier_eV": 0.08, "interface_dipole_eV": 0.08}, "definitions": {"electron_barrier_eV": "The substrate's conduction edge less the Fermi level.", "hole_barrier_eV": "The Fermi level less the substrate's valence edge.", "work_of_separation_J_per_m2": "The energy to part the interface into two relaxed slabs, with the film still strained.", "shortest_distance_across_A": "The shortest distance between an atom of the substrate and one of the film.", "interface_dipole_eV": "How far joining raises the film's levels against the substrate's, from where a common vacuum level puts them.", "standard_errors": "Rough allowances for tied endings, a field in a slab, charge in r²SCAN's bands or a semimetal's gap on the k-mesh. They aren't statistical, and leave out the method's own error."}, "search": ["the learned potential PET-MAD, with D3's dispersion, relaxed 32 placings, and has a work of separation of 0.48 J/m² for this one", "La₂Si₂O₇ ends, before relaxing and in one cell of its face, in La₂, O₂ at 0.5 Å, O₆ at 1.4 Å, La₂Si₂O₄ at 1.7 Å (the cut goes through a plane of La₄O₂, and leaves it partly filled, with La₂)", "Sb ends, before relaxing and in one cell of its face, in Sb, Sb at 0.7 Å, Sb at 1.9 Å, Sb at 2.6 Å"], "other_endings": [], "bonding": "shortest distance across 3.21 Å (Sb–O, the film's atom first); contacts within 1.17 times their covalent radii and 0.7 Å of both atoms' shortest: Sb–La 4.8 per nm² at 3.56–3.92 Å", "structure": {"cell_A": [[8.746, 0.0, 0.0], [0.0, 14.177, 0.0], [0.0, 0.0, 44.8]], "symbols": "La La O O O O O O O O Si Si O O O O La La Si Si O O O O Si Si La La O O O O Si Si O O O O O O O O La La La La O O O O O O O O Si Si O O O O La La Si Si O O O O Si Si La La O O O O Si Si O O O O O O O O La La La La O O O O O O O O Si Si O O O O La La Si Si O O O O Si Si La La O O O O Si Si O O O O O O O O La La La La O O O O O O O O Si Si O O O O La La Si Si O O O O Si Si La La O O O O Si Si O O O O O O O O La La Sb Sb Sb Sb Sb Sb Sb Sb Sb Sb Sb Sb Sb Sb Sb Sb Sb Sb Sb Sb Sb Sb Sb Sb Sb Sb Sb Sb Sb Sb Sb Sb Sb Sb Sb Sb Sb Sb Sb Sb Sb Sb Sb Sb Sb Sb Sb Sb", "substrate_atoms": 176, "positions_from_the_learned_potential_A": [[2.71, 11.39, 6.67], [1.66, 4.3, 6.67], [1.28, 1.95, 6.7], [3.09, 9.03, 6.7], [1.99, 13.52, 7.16], [2.38, 6.43, 7.16], [0.67, 10.99, 7.54], [3.7, 3.9, 7.54], [4.84, 11.22, 7.59], [8.28, 4.13, 7.59], [2.09, 0.88, 7.62], [2.28, 7.96, 7.63], [0.73, 8.37, 7.85], [3.64, 1.28, 7.84], [5.83, 2.57, 8.55], [7.28, 9.66, 8.56], [5.31, 8.76, 8.12], [7.81, 1.67, 8.12], [0.12, 9.76, 8.45], [4.25, 2.67, 8.45], [5.56, 6.38, 8.44], [7.55, 13.46, 8.44], [3.08, 8.04, 9.08], [1.3, 0.95, 9.08], [8.58, 4.5, 9.15], [4.53, 11.59, 9.15], [3.5, 5.58, 9.52], [0.87, 12.67, 9.53], [2.91, 11.6, 9.17], [1.46, 4.51, 9.18], [7.97, 5.91, 9.63], [5.15, 13.0, 9.64], [6.7, 13.42, 9.83], [6.41, 6.33, 9.83], [3.78, 2.99, 9.98], [0.6, 10.09, 9.98], [8.14, 3.24, 10.07], [4.97, 10.33, 10.07], [6.92, 0.71, 10.44], [6.2, 7.8, 10.44], [7.46, 12.36, 10.82], [5.65, 5.27, 10.82], [2.71, 9.42, 11.15], [1.66, 2.33, 11.15], [6.0, 2.75, 11.31], [7.12, 9.83, 11.31], [1.36, 13.9, 11.64], [3.01, 6.81, 11.64], [2.05, 11.42, 12.41], [2.32, 4.33, 12.41], [0.74, 9.04, 12.5], [3.64, 1.95, 12.5], [4.67, 9.16, 12.63], [8.45, 2.07, 12.63], [2.15, 12.99, 12.74], [2.23, 5.9, 12.74], [0.69, 6.37, 12.93], [3.69, 13.46, 12.93], [5.87, 0.82, 12.95], [7.25, 7.91, 12.95], [5.32, 6.68, 13.0], [7.8, 13.77, 13.0], [0.06, 7.82, 13.33], [4.31, 0.73, 13.33], [5.65, 4.13, 13.42], [7.47, 11.21, 13.42], [3.1, 6.07, 14.13], [1.28, 13.16, 14.13], [8.68, 2.38, 14.22], [4.43, 9.47, 14.22], [3.43, 3.52, 14.55], [0.94, 10.61, 14.55], [2.87, 9.38, 14.61], [1.5, 2.29, 14.61], [8.06, 3.82, 14.62], [5.06, 10.91, 14.62], [6.6, 11.38, 14.81], [6.52, 4.3, 14.81], [4.08, 1.04, 14.92], [0.29, 8.13, 14.92], [8.01, 1.16, 15.06], [5.11, 8.25, 15.06], [6.69, 12.96, 15.14], [6.43, 5.87, 15.14], [7.39, 10.48, 15.92], [5.73, 3.39, 15.92], [2.7, 7.41, 16.18], [1.67, 0.32, 16.18], [6.04, 0.75, 16.4], [7.08, 7.84, 16.4], [1.35, 11.86, 16.66], [3.02, 4.77, 16.66], [2.05, 9.38, 17.44], [2.32, 2.29, 17.44], [0.74, 7.0, 17.52], [3.64, 14.09, 17.52], [4.67, 7.12, 17.66], [8.45, 0.03, 17.66], [2.15, 10.95, 17.77], [2.23, 3.86, 17.77], [0.69, 4.33, 17.96], [3.69, 11.42, 17.96], [5.87, 12.96, 17.97], [7.25, 5.87, 17.97], [5.32, 4.64, 18.03], [7.8, 11.73, 18.03], [0.06, 5.78, 18.36], [4.31, 12.87, 18.36], [5.65, 2.09, 18.45], [7.47, 9.17, 18.45], [3.1, 4.03, 19.16], [1.28, 11.12, 19.16], [8.68, 0.34, 19.25], [4.43, 7.43, 19.25], [3.43, 1.48, 19.58], [0.94, 8.57, 19.58], [2.87, 7.34, 19.63], [1.5, 0.25, 19.63], [8.06, 1.79, 19.65], [5.06, 8.87, 19.65], [6.6, 9.34, 19.84], [6.52, 2.26, 19.84], [4.08, 13.18, 19.95], [0.29, 6.09, 19.95], [8.01, 13.3, 20.08], [5.11, 6.21, 20.08], [6.69, 10.92, 20.17], [6.43, 3.83, 20.17], [7.4, 8.44, 20.93], [5.72, 1.35, 20.93], [2.75, 5.41, 21.29], [1.63, 12.5, 21.29], [6.03, 12.89, 21.45], [7.08, 5.8, 21.45], [1.29, 9.96, 21.75], [3.09, 2.87, 21.75], [1.88, 7.44, 22.18], [2.5, 0.35, 22.17], [0.66, 4.94, 22.5], [3.73, 12.03, 22.5], [4.91, 5.17, 22.61], [8.21, 12.25, 22.6], [2.05, 8.93, 22.77], [2.32, 1.84, 22.77], [0.77, 2.27, 22.96], [3.6, 9.36, 22.97], [5.85, 10.82, 23.18], [7.27, 3.73, 23.16], [5.26, 2.62, 23.07], [7.85, 9.7, 23.07], [0.12, 3.69, 23.39], [4.25, 10.78, 23.4], [5.66, 0.12, 23.45], [7.46, 7.2, 23.45], [3.19, 1.8, 24.15], [1.18, 8.89, 24.15], [8.64, 12.58, 24.15], [4.48, 5.49, 24.16], [3.44, 13.6, 24.49], [0.93, 6.51, 24.49], [2.89, 5.54, 24.13], [1.48, 12.63, 24.11], [8.04, 14.0, 24.66], [5.08, 6.92, 24.67], [6.64, 7.33, 24.88], [6.48, 0.24, 24.87], [4.01, 11.15, 24.97], [0.35, 4.06, 24.96], [8.04, 11.38, 25.06], [5.09, 4.29, 25.06], [6.72, 8.89, 25.28], [6.41, 1.8, 25.27], [7.44, 6.29, 25.85], [5.68, 13.39, 25.85], [6.05, 11.02, 26.05], [7.08, 3.93, 26.06], [7.65, 1.34, 38.13], [5.46, 13.76, 37.42], [5.46, 4.32, 36.28], [7.65, 2.57, 35.55], [5.46, 0.28, 34.52], [7.65, 12.71, 33.72], [7.65, 3.43, 32.24], [5.45, 1.66, 31.53], [7.66, 13.55, 30.56], [7.62, 4.79, 29.71], [5.45, 2.31, 28.66], [7.69, 0.57, 27.99], [1.09, 8.43, 38.13], [7.65, 6.67, 37.42], [7.65, 11.41, 36.28], [1.09, 9.66, 35.55], [7.65, 7.37, 34.52], [1.09, 5.62, 33.72], [1.09, 10.53, 32.28], [7.66, 8.75, 31.53], [1.11, 6.47, 30.42], [1.05, 11.8, 29.72], [7.66, 9.4, 28.66], [1.13, 7.76, 27.88], [3.28, 1.34, 38.13], [1.09, 13.76, 37.42], [1.09, 4.32, 36.28], [3.28, 2.57, 35.55], [1.09, 0.28, 34.52], [3.27, 12.71, 33.72], [3.27, 3.44, 32.28], [1.1, 1.69, 31.49], [3.25, 13.56, 30.42], [3.3, 4.71, 29.72], [1.08, 2.42, 28.63], [3.23, 0.67, 27.88], [5.46, 8.43, 38.13], [3.28, 6.67, 37.42], [3.27, 11.41, 36.28], [5.46, 9.66, 35.55], [3.27, 7.37, 34.52], [5.46, 5.62, 33.72], [5.46, 10.52, 32.24], [3.26, 8.77, 31.5], [5.44, 6.47, 30.56], [5.48, 11.88, 29.7], [3.28, 9.5, 28.64], [5.42, 7.66, 27.99]], "relaxed_positions_A": [[2.71, 11.39, 6.67], [1.66, 4.3, 6.67], [1.28, 1.95, 6.7], [3.09, 9.03, 6.7], [1.99, 13.52, 7.16], [2.38, 6.43, 7.16], [0.67, 10.99, 7.54], [3.7, 3.9, 7.54], [4.84, 11.22, 7.59], [8.28, 4.13, 7.59], [2.09, 0.88, 7.62], [2.28, 7.96, 7.63], [0.73, 8.37, 7.85], [3.64, 1.28, 7.84], [5.83, 2.57, 8.55], [7.28, 9.66, 8.56], [5.31, 8.76, 8.12], [7.81, 1.67, 8.12], [0.12, 9.76, 8.45], [4.25, 2.67, 8.45], [5.56, 6.38, 8.44], [7.55, 13.46, 8.44], [3.08, 8.04, 9.08], [1.3, 0.95, 9.08], [8.58, 4.5, 9.15], [4.53, 11.59, 9.15], [3.5, 5.58, 9.52], [0.87, 12.67, 9.53], [2.91, 11.6, 9.17], [1.46, 4.51, 9.18], [7.97, 5.91, 9.63], [5.15, 13.0, 9.64], [6.7, 13.42, 9.83], [6.41, 6.33, 9.83], [3.78, 2.99, 9.98], [0.6, 10.09, 9.98], [8.14, 3.24, 10.07], [4.97, 10.33, 10.07], [6.92, 0.71, 10.44], [6.2, 7.8, 10.44], [7.46, 12.36, 10.82], [5.65, 5.27, 10.82], [2.71, 9.42, 11.15], [1.66, 2.33, 11.15], [6.0, 2.75, 11.31], [7.12, 9.83, 11.31], [1.36, 13.9, 11.64], [3.01, 6.81, 11.64], [2.05, 11.42, 12.41], [2.32, 4.33, 12.41], [0.74, 9.04, 12.5], [3.64, 1.95, 12.5], [4.67, 9.16, 12.63], [8.45, 2.07, 12.63], [2.15, 12.99, 12.74], [2.23, 5.9, 12.74], [0.69, 6.37, 12.93], [3.69, 13.46, 12.93], [5.87, 0.82, 12.95], [7.25, 7.91, 12.95], [5.32, 6.68, 13.0], [7.8, 13.77, 13.0], [0.06, 7.82, 13.33], [4.31, 0.73, 13.33], [5.65, 4.13, 13.42], [7.47, 11.21, 13.42], [3.1, 6.07, 14.13], [1.28, 13.16, 14.13], [8.68, 2.38, 14.22], [4.43, 9.47, 14.22], [3.43, 3.52, 14.55], [0.94, 10.61, 14.55], [2.87, 9.38, 14.61], [1.5, 2.29, 14.61], [8.06, 3.82, 14.62], [5.06, 10.91, 14.62], [6.6, 11.38, 14.81], [6.52, 4.3, 14.81], [4.08, 1.04, 14.92], [0.29, 8.13, 14.92], [8.01, 1.16, 15.06], [5.11, 8.25, 15.06], [6.69, 12.96, 15.14], [6.43, 5.87, 15.14], [7.39, 10.48, 15.92], [5.73, 3.39, 15.92], [2.7, 7.41, 16.18], [1.67, 0.32, 16.18], [6.04, 0.75, 16.4], [7.08, 7.84, 16.4], [1.35, 11.86, 16.66], [3.02, 4.77, 16.66], [2.05, 9.38, 17.44], [2.32, 2.29, 17.44], [0.74, 7.0, 17.52], [3.64, 14.09, 17.52], [4.67, 7.12, 17.66], [8.45, 0.03, 17.66], [2.15, 10.95, 17.77], [2.23, 3.86, 17.77], [0.69, 4.33, 17.96], [3.69, 11.42, 17.96], [5.87, 12.96, 17.97], [7.25, 5.87, 17.97], [5.32, 4.64, 18.03], [7.8, 11.73, 18.03], [0.06, 5.78, 18.36], [4.31, 12.87, 18.36], [5.65, 2.09, 18.45], [7.47, 9.17, 18.45], [3.1, 4.03, 19.16], [1.28, 11.12, 19.16], [8.68, 0.34, 19.25], [4.43, 7.43, 19.25], [3.43, 1.48, 19.58], [0.94, 8.57, 19.58], [2.87, 7.34, 19.63], [1.5, 0.25, 19.63], [8.06, 1.79, 19.65], [5.06, 8.87, 19.65], [6.6, 9.34, 19.84], [6.52, 2.26, 19.84], [4.08, 13.18, 19.95], [0.29, 6.09, 19.95], [8.01, 13.3, 20.08], [5.11, 6.21, 20.08], [6.69, 10.92, 20.17], [6.43, 3.83, 20.17], [7.39, 8.44, 20.94], [5.73, 1.36, 20.94], [2.76, 5.4, 21.24], [1.61, 12.49, 21.24], [6.03, 12.91, 21.41], [7.09, 5.82, 21.41], [1.29, 9.96, 21.75], [3.08, 2.88, 21.75], [1.87, 7.43, 22.19], [2.51, 0.35, 22.19], [0.66, 4.94, 22.5], [3.72, 12.03, 22.5], [4.9, 5.16, 22.62], [8.22, 12.25, 22.62], [2.05, 8.93, 22.77], [2.32, 1.84, 22.77], [0.76, 2.26, 22.96], [3.61, 9.35, 22.96], [5.84, 10.84, 23.28], [7.28, 3.75, 23.27], [5.26, 2.62, 23.05], [7.86, 9.71, 23.05], [0.15, 3.69, 23.4], [4.23, 10.78, 23.41], [5.67, 0.12, 23.45], [7.45, 7.21, 23.46], [3.18, 1.82, 24.15], [1.19, 8.9, 24.15], [8.64, 12.58, 24.17], [4.48, 5.49, 24.17], [3.44, 13.61, 24.43], [0.94, 6.52, 24.43], [2.9, 5.55, 24.21], [1.47, 12.64, 24.19], [8.02, 14.0, 24.69], [5.1, 6.91, 24.7], [6.65, 7.33, 24.89], [6.47, 0.24, 24.88], [3.96, 11.14, 24.98], [0.42, 4.05, 24.97], [8.03, 11.38, 25.07], [5.1, 4.29, 25.07], [6.73, 8.87, 25.33], [6.4, 1.79, 25.33], [7.46, 6.31, 25.88], [5.66, 13.4, 25.88], [6.01, 11.02, 25.98], [7.11, 3.93, 25.98], [7.65, 1.25, 38.14], [5.46, 13.67, 37.43], [5.46, 4.23, 36.3], [7.65, 2.48, 35.56], [5.46, 0.19, 34.53], [7.65, 12.62, 33.74], [7.64, 3.4, 32.28], [5.45, 1.61, 31.55], [7.67, 13.56, 30.61], [7.63, 4.79, 29.76], [5.45, 2.3, 28.68], [7.68, 0.55, 28.0], [1.09, 8.34, 38.14], [7.65, 6.58, 37.43], [7.64, 11.32, 36.3], [1.09, 9.57, 35.56], [7.64, 7.28, 34.53], [1.09, 5.53, 33.74], [1.09, 10.49, 32.31], [7.65, 8.7, 31.55], [1.11, 6.47, 30.49], [1.07, 11.81, 29.76], [7.65, 9.38, 28.68], [1.13, 7.74, 27.9], [3.28, 1.25, 38.14], [1.09, 13.67, 37.43], [1.09, 4.23, 36.3], [3.27, 2.48, 35.56], [1.09, 0.19, 34.53], [3.27, 12.62, 33.74], [3.27, 3.4, 32.31], [1.09, 1.64, 31.53], [3.25, 13.56, 30.49], [3.29, 4.72, 29.76], [1.08, 2.4, 28.66], [3.23, 0.65, 27.9], [5.46, 8.34, 38.14], [3.28, 6.58, 37.43], [3.27, 11.32, 36.3], [5.46, 9.57, 35.56], [3.27, 7.28, 34.53], [5.46, 5.53, 33.74], [5.46, 10.49, 32.28], [3.27, 8.73, 31.53], [5.44, 6.47, 30.61], [5.48, 11.88, 29.76], [3.28, 9.49, 28.66], [5.43, 7.64, 27.99]], "largest_force_eV_per_A": 0.024}, "notes_on_the_results": {"warnings": ["La₂Si₂O₇'s bare levels, and so the dipole, are those of its partly filled plane, and may be far from a real surface's. So may the line-up, where the crystals hardly bond.", "Sb has few states at its Fermi level, which its faces, strain or doping can therefore move, and it's calculated without spin–orbit coupling. On this k-mesh its slab shows a gap of 0.16 eV, within which that level is unsure, and the standard errors allow half of it."]}, "run_times": ["structure search with the learned potential PET-MAD and D3 (224 atoms): 667 s on 16 vCPUs (Intel Xeon).", "r²SCAN+rVV10 potentials and edges of a bulk crystal in our DFT code (44 atoms): 11 s on 16 vCPUs (AMD EPYC).", "HSE06 band edges of a bulk crystal in our DFT code (44 atoms): 19 s on 60 vCPUs (AMD EPYC).", "r²SCAN+rVV10 relaxation of a slab in our DFT code, 3 runs (48 to 224 atoms): 60 to 1,107 s each on 16 vCPUs (AMD EPYC).", "r²SCAN+rVV10 single point of a slab in our DFT code, 2 runs (176 to 224 atoms): 250 to 690 s each on 60 vCPUs (AMD EPYC, Intel Xeon).", "r²SCAN+rVV10 single point of a slab in our DFT code (48 atoms): 59 s on 16 vCPUs (AMD EPYC)."]}